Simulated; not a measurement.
{"material": "Pnma Ca₂Si(001) on R-3m CdCN₂(01-12)", "family": "junctions of semiconductors and insulators", "design": {"substrate": "CdCN2", "film": "Ca2Si", "fit": 1}, "method": "One abrupt interface between two stoichiometric slabs in vacuum, at 0 K, with the film strained to the substrate. Indices are on the axes of each space group's standard setting. Each crystal was relaxed beforehand in r²SCAN+rVV10 in VASP. The learned potential PET-MAD ranked its faces and endings, and with D3 chose the arrangement, and but for magnetic metals and some other magnets set the film's thinning and inner displacements and each slab's far face, which DFT holds as they are. r²SCAN+rVV10 in our DFT code (PAW, 480 eV, dipole correction) relaxed up to 6 Å on each side of the interface, and the same atoms of each slab alone, for up to three pairs of endings. The values are those of the pair with the highest work of separation less the cost of its two cuts, which is the potential's less what the bare slabs gain in DFT. Band edges are those of the unstrained bulk crystals in HSE06, plus any spin–orbit shift from r²SCAN in VASP, lined up by the atoms' potentials in each slab's middle, and followed to the interface along any field there.", "check_against_measurements": {"summary": "The valence offsets were compared with published measurements on 103 pairs, whatever face was measured, and the conduction offsets on 40, many of them derived from measured gaps. They were 0.91 and 0.93 eV off (root mean square). Half of the valence offsets were within 0.38 eV, but 19 missed by over 1 eV, and the worst by 3.9 eV. Sorted afterwards, those with a face that is said to be made neutral by a partly filled plane, or with a warning of a field, did no better than predicting no change, and those with a gap of over 6 eV were about 1.2 eV off. The work and the dipole are unchecked. About a fifth of the library was added after this comparison: most of its magnets, ordered alloys and semimetals, every crystal of over 24 atoms, and those with Pr, Nd or a noble gas.", "properties": {"valence offset": {"bar": "missed, with a mean error in a change of 0.92 eV, against a bar of 0.35 and 1.76 for predicting no change", "least_change_taken_as_resolved": "0.95 eV"}, "conduction offset": {"bar": "missed, with a mean error in a change of 0.70 eV, against a bar of 0.35 and 1.42 for predicting no change", "least_change_taken_as_resolved": "0.95 eV"}}}, "known_limit": "Our DFT code often warns that a k-mesh, which is shifted off Γ, lacks the crystal's symmetry. For 107 bulk crystals with that warning, the HSE06 gaps were within 0.1 eV of VASP's. Its effect on the slabs is untested.", "warnings": ["Nothing tests how far the two crystals would react in time, or whether this interface could be grown. Other faces, endings or oxygen contents can give very different values."], "caution": "Some of these results are doubtful; see the notes after them.", "substrate": {"formula": "CdCN2", "space_group": "R-3m", "lattice_lengths_A": [3.533, 3.533, 14.586], "face": "(01-12)", "cells_in_the_ending": 1, "outer_planes_before_relaxing": "N, CdC at 0.5 Å, N at 1.0 Å, N at 2.8 Å", "on_the_relaxed_bare_face": "each element's outermost atom lies at a depth of 0.0 Å for N, 0.3 Å for C and 0.4 Å for Cd", "hse06_gap_eV": 3.6, "r2scan_rvv10_gap_without_spin_orbit_coupling_eV": 2.73, "spin_orbit_coupling_included": true, "bare_ionisation_energy_eV": 5.71, "bare_electron_affinity_eV": 2.11}, "film": {"formula": "Ca2Si", "space_group": "Pnma", "lattice_lengths_A": [7.59, 4.809, 8.998], "face": "(001)", "cells_in_the_ending": 1, "outer_planes_before_relaxing": "Ca, CaSi at 0.8 Å, CaSi at 2.4 Å", "on_the_relaxed_bare_face": "each element's outermost atom lies at a depth of 0.0 Å for Ca and 0.7 Å for Si", "note": "The lattice lengths are the unstrained crystal's, and the bare levels the strained film's.", "hse06_gap_eV": 0.68, "r2scan_rvv10_gap_without_spin_orbit_coupling_eV": 0.5, "spin_orbit_coupling_included": false, "bare_ionisation_energy_eV": 2.82, "bare_electron_affinity_eV": 2.14}, "fit": "3 cells of Ca₂Si(001) on 6 of CdCN₂(01-12), with [110] along [4-1-3-1], in 111.8 Å² and 258 atoms; the film is strained by +4.9% and −2.7% in the plane and −0.9% along its normal", "values": {"valence_offset_eV": 1.98, "conduction_offset_eV": -0.94, "work_of_separation_J_per_m2": 1.24, "shortest_distance_across_A": 2.33, "interface_dipole_eV": -0.91, "alignment": "straddling (type I), with the lower conduction edge in Ca₂Si and the higher valence edge in Ca₂Si"}, "standard_errors": {}, "definitions": {"valence_offset_eV": "The film's valence edge less the substrate's.", "conduction_offset_eV": "The film's conduction edge less the substrate's.", "work_of_separation_J_per_m2": "The energy to part the interface into two relaxed slabs, with the film still strained.", "shortest_distance_across_A": "The shortest distance between an atom of the substrate and one of the film.", "interface_dipole_eV": "How far joining raises the film's levels against the substrate's, from where a common vacuum level puts them."}, "search": ["the learned potential PET-MAD, with D3's dispersion, relaxed 32 placings, and has a work of separation of 1.26 J/m² for this one", "CdCN₂ ends, before relaxing and in one cell of its face, in N, CdC at 0.5 Å, N at 1.0 Å, N at 2.8 Å", "Ca₂Si ends, before relaxing and in one cell of its face, in Ca, CaSi at 0.8 Å, CaSi at 2.4 Å"], "other_endings": [], "bonding": "shortest distance across 2.33 Å (Ca–N, the film's atom first); contacts within 1.17 times their covalent radii and 0.7 Å of both atoms' shortest: Ca–N 9.8 per nm² at 2.33–2.76 Å, Ca–C 3.6 per nm² at 2.54–2.92 Å, Si–Cd 3.6 per nm² at 2.67–2.77 Å, Ca–Cd 0.9 per nm² at 3.19 Å", "structure": {"cell_A": [[7.066, 5.273, 0.0], [-7.066, 10.545, 0.0], [0.0, 0.0, 53.76]], "symbols": "N Cd C N N Cd C N N Cd C N N Cd C N N Cd C N N Cd C N N Cd C N N Cd C N N Cd C N N Cd C N N Cd C N N Cd C N N Cd C N N Cd C N N Cd C N N Cd C N N Cd C N N Cd C N N Cd C N N Cd C N N Cd C N N Cd C N N Cd C N N Cd C N N Cd C N N Cd C N N Cd C N N Cd C N N Cd C N N Cd C N N Cd C N N Cd C N N Cd C N N Cd C N N Cd C N N Cd C N N Cd C N N Cd C N N Cd C N N Cd C N N Cd C N N Cd C N Ca Si Ca Ca Si Ca Ca Si Ca Ca Si Ca Ca Si Ca Ca Si Ca Ca Si Ca Ca Si Ca Ca Si Ca Ca Si Ca Ca Si Ca Ca Si Ca Ca Si Ca Ca Si Ca Ca Si Ca Ca Si Ca Ca Si Ca Ca Si Ca Ca Si Ca Ca Si Ca Ca Si Ca Ca Si Ca Ca Si Ca Ca Si Ca Ca Si Ca Ca Si Ca Ca Si Ca Ca Si Ca Ca Si Ca Ca Si Ca", "substrate_atoms": 168, "positions_from_the_learned_potential_A": [[-1.76, 7.15, 6.76], [-3.53, 8.54, 7.16], [-1.76, 5.98, 7.08], [-1.76, 10.06, 7.41], [-0.0, 8.4, 9.52], [-1.77, 9.89, 9.85], [-3.53, 7.25, 9.92], [-3.53, 6.09, 10.33], [-1.77, 9.58, 12.21], [-3.53, 5.81, 12.69], [-1.77, 8.45, 12.69], [-1.77, 7.31, 13.17], [-0.0, 5.49, 15.04], [-1.77, 6.99, 15.51], [-3.53, 9.63, 15.51], [-3.53, 8.5, 15.99], [-1.77, 6.68, 17.86], [-3.53, 8.18, 18.33], [-1.77, 5.54, 18.33], [-1.77, 9.68, 18.81], [0.11, 7.82, 20.68], [-1.74, 9.24, 21.11], [-3.59, 6.73, 21.15], [-3.55, 5.6, 21.66], [-2.36, 9.46, 25.08], [-2.9, 5.82, 23.88], [-2.0, 8.71, 24.16], [-1.65, 8.0, 23.22], [-1.76, 12.42, 6.76], [3.54, 3.27, 7.16], [-1.76, 11.25, 7.08], [5.3, 4.78, 7.41], [-0.0, 13.68, 9.52], [5.3, 4.62, 9.85], [-3.53, 12.52, 9.92], [-3.53, 11.37, 10.33], [5.3, 4.31, 12.21], [-3.53, 11.08, 12.69], [-1.77, 13.72, 12.69], [-1.77, 12.59, 13.17], [-0.0, 10.76, 15.04], [-1.77, 12.27, 15.51], [3.53, 4.36, 15.51], [3.53, 3.22, 15.99], [-1.77, 11.95, 17.86], [3.53, 2.91, 18.33], [-1.77, 10.81, 18.33], [5.3, 4.41, 18.81], [-0.05, 13.1, 20.72], [5.24, 4.26, 21.09], [-3.47, 12.03, 21.13], [-3.44, 10.86, 21.54], [5.3, 4.0, 23.46], [-3.62, 10.76, 23.74], [-1.74, 13.37, 23.78], [-1.75, 12.2, 24.14], [1.77, 1.88, 6.76], [0.0, 3.27, 7.16], [-5.3, 11.25, 7.08], [1.77, 4.78, 7.41], [3.53, 3.13, 9.52], [1.77, 4.62, 9.85], [-0.0, 1.98, 9.92], [0.0, 0.82, 10.33], [1.77, 4.31, 12.21], [0.0, 0.54, 12.69], [1.77, 3.17, 12.69], [1.77, 2.04, 13.17], [-3.53, 10.76, 15.04], [1.77, 1.72, 15.51], [-0.0, 4.36, 15.51], [0.0, 3.22, 15.99], [1.77, 1.4, 17.86], [-0.0, 2.91, 18.33], [-5.3, 10.81, 18.33], [1.77, 4.41, 18.81], [-3.51, 13.18, 20.73], [1.75, 4.17, 21.18], [0.02, 1.54, 21.19], [0.01, 0.41, 21.69], [1.69, 3.53, 23.52], [-0.06, 0.12, 24.0], [1.81, 2.49, 24.12], [1.85, 1.45, 24.82], [1.77, 7.15, 6.76], [0.0, 8.54, 7.16], [1.77, 5.98, 7.08], [1.77, 10.06, 7.41], [3.53, 8.4, 9.52], [1.77, 9.89, 9.85], [-0.0, 7.25, 9.92], [0.0, 6.09, 10.33], [1.77, 9.58, 12.21], [-0.0, 5.81, 12.69], [1.77, 8.45, 12.69], [1.77, 7.31, 13.17], [3.53, 5.49, 15.04], [1.77, 6.99, 15.51], [0.0, 9.63, 15.51], [0.0, 8.5, 15.99], [1.77, 6.68, 17.86], [0.0, 8.18, 18.33], [1.77, 5.54, 18.33], [1.77, 9.68, 18.81], [3.49, 7.8, 20.73], [1.84, 9.38, 21.05], [0.08, 6.75, 21.26], [0.04, 5.68, 21.88], [0.89, 9.52, 25.13], [-0.09, 6.3, 24.15], [1.45, 8.5, 24.68], [1.97, 7.48, 24.26], [1.77, 12.42, 6.76], [0.0, 13.82, 7.16], [1.77, 11.25, 7.08], [-5.3, 10.06, 7.41], [-3.53, 8.4, 9.52], [-5.3, 9.89, 9.85], [-0.0, 12.52, 9.92], [0.0, 11.37, 10.33], [-5.3, 9.58, 12.21], [-0.0, 11.08, 12.69], [-5.3, 8.45, 12.69], [1.77, 12.59, 13.17], [-3.53, 5.49, 15.04], [1.77, 12.27, 15.51], [-0.0, 14.9, 15.51], [0.0, 13.77, 15.99], [1.77, 11.95, 17.86], [0.0, 13.45, 18.33], [1.77, 10.81, 18.33], [-5.3, 9.68, 18.81], [-3.62, 7.85, 20.67], [-5.34, 9.43, 21.08], [-0.01, 11.95, 21.12], [0.03, 10.78, 21.56], [-5.34, 9.2, 23.44], [0.11, 11.04, 23.74], [-5.16, 8.05, 23.83], [2.06, 12.16, 24.19], [5.3, 7.15, 6.76], [3.54, 8.54, 7.16], [5.3, 5.98, 7.08], [-1.76, 4.78, 7.41], [-0.0, 3.13, 9.52], [-1.77, 4.62, 9.85], [3.53, 7.25, 9.92], [3.53, 6.09, 10.33], [-1.77, 4.31, 12.21], [3.53, 5.81, 12.69], [-1.77, 3.17, 12.69], [5.3, 7.31, 13.17], [-0.0, 0.22, 15.04], [5.3, 6.99, 15.51], [3.53, 9.63, 15.51], [3.53, 8.5, 15.99], [5.3, 6.68, 17.86], [3.53, 8.18, 18.33], [5.3, 5.54, 18.33], [-1.77, 4.41, 18.81], [0.03, 2.65, 20.69], [-1.74, 4.13, 21.1], [3.45, 6.74, 21.34], [3.45, 5.65, 21.93], [-2.13, 3.63, 23.28], [3.33, 5.22, 24.26], [-1.72, 2.76, 24.01], [5.73, 7.18, 24.84], [0.1, 11.61, 47.0], [1.97, 9.3, 46.31], [-3.67, 8.27, 46.32], [-0.65, 9.37, 44.83], [0.77, 13.57, 44.76], [2.51, 10.91, 43.93], [-3.37, 9.15, 42.71], [-0.41, 10.1, 41.97], [0.56, 12.96, 41.8], [2.15, 9.86, 40.4], [-3.94, 7.45, 40.24], [-0.97, 8.45, 39.48], [0.21, 11.96, 38.27], [1.94, 9.2, 37.51], [-3.74, 8.1, 37.34], [-0.62, 9.45, 35.94], [0.77, 13.62, 35.78], [2.5, 10.86, 35.02], [-3.39, 9.1, 33.8], [-0.41, 10.1, 33.05], [0.56, 12.96, 32.88], [2.15, 9.86, 31.48], [-3.94, 7.45, 31.32], [-0.91, 8.42, 30.56], [0.14, 11.88, 29.42], [1.9, 9.02, 28.67], [-3.73, 8.06, 28.45], [-0.8, 9.16, 26.81], [0.7, 13.6, 27.22], [2.19, 11.09, 26.32], [2.46, 2.83, 47.0], [-2.74, 11.05, 46.31], [5.75, 4.76, 46.32], [-5.36, 11.12, 44.83], [3.12, 4.79, 44.76], [-2.2, 12.67, 43.93], [6.05, 5.63, 42.71], [-5.12, 11.86, 41.97], [2.91, 4.17, 41.8], [-2.56, 11.61, 40.4], [-1.59, 14.48, 40.24], [-5.69, 10.2, 39.48], [2.56, 3.17, 38.27], [-2.77, 10.96, 37.51], [5.68, 4.59, 37.34], [-5.33, 11.21, 35.94], [3.12, 4.83, 35.78], [-2.21, 12.62, 35.02], [6.03, 5.59, 33.8], [-5.12, 11.86, 33.05], [2.91, 4.17, 32.88], [-2.56, 11.61, 31.48], [-1.59, 14.48, 31.32], [-5.67, 10.14, 30.51], [2.56, 3.11, 29.31], [-2.73, 10.81, 28.71], [5.73, 4.77, 28.44], [-5.21, 10.97, 26.97], [3.11, 4.65, 26.87], [-2.06, 12.73, 26.46], [-2.25, 4.58, 47.0], [-0.39, 2.27, 46.31], [1.04, 6.52, 46.32], [4.06, 7.61, 44.83], [-1.59, 6.54, 44.76], [0.16, 3.88, 43.93], [1.34, 7.39, 42.71], [4.3, 8.34, 41.97], [-1.8, 5.93, 41.8], [-0.21, 2.83, 40.4], [0.77, 5.69, 40.24], [3.74, 6.69, 39.48], [-2.15, 4.93, 38.27], [-0.41, 2.17, 37.51], [0.97, 6.35, 37.34], [4.09, 7.69, 35.94], [-1.59, 6.59, 35.78], [0.15, 3.83, 35.02], [1.32, 7.34, 33.8], [4.3, 8.34, 33.05], [-1.8, 5.93, 32.88], [-0.21, 2.83, 31.48], [0.77, 5.69, 31.32], [3.61, 6.73, 30.46], [-2.2, 4.65, 29.13], [-0.34, 2.23, 28.63], [0.88, 6.15, 28.22], [4.01, 7.52, 26.54], [-1.68, 5.87, 26.35], [0.27, 3.46, 25.98]], "relaxed_positions_A": [[-1.76, 7.15, 6.76], [-3.53, 8.54, 7.16], [-1.76, 5.98, 7.08], [-1.76, 10.06, 7.41], [-0.0, 8.4, 9.52], [-1.77, 9.89, 9.85], [-3.53, 7.25, 9.92], [-3.53, 6.09, 10.33], [-1.77, 9.58, 12.21], [-3.53, 5.81, 12.69], [-1.77, 8.45, 12.69], [-1.77, 7.31, 13.17], [0.0, 5.49, 15.04], [-1.77, 6.99, 15.51], [-3.53, 9.63, 15.51], [-3.53, 8.5, 15.99], [-1.77, 6.68, 17.86], [-3.53, 8.18, 18.33], [-1.77, 5.54, 18.33], [-1.77, 9.68, 18.81], [0.1, 7.78, 20.63], [-1.75, 9.22, 21.13], [-3.58, 6.67, 21.09], [-3.52, 5.55, 21.61], [-2.3, 9.5, 25.01], [-2.91, 5.79, 23.84], [-1.99, 8.75, 24.08], [-1.68, 8.01, 23.16], [-1.76, 12.42, 6.76], [3.54, 3.27, 7.16], [-1.76, 11.25, 7.08], [5.3, 4.78, 7.41], [-0.0, 13.68, 9.52], [5.3, 4.62, 9.85], [-3.53, 12.52, 9.92], [-3.53, 11.37, 10.33], [5.3, 4.31, 12.21], [-3.53, 11.08, 12.69], [-1.77, 13.72, 12.69], [-1.77, 12.59, 13.17], [0.0, 10.76, 15.04], [-1.77, 12.27, 15.51], [3.53, 4.36, 15.51], [3.53, 3.22, 15.99], [-1.77, 11.95, 17.86], [3.53, 2.91, 18.33], [-1.77, 10.81, 18.33], [5.3, 4.41, 18.81], [-0.05, 13.02, 20.67], [5.24, 4.27, 21.17], [-3.45, 12.02, 21.12], [-3.44, 10.86, 21.53], [5.28, 4.09, 23.5], [-3.74, 10.76, 23.78], [-1.79, 13.43, 23.68], [-1.82, 12.23, 23.96], [1.77, 1.88, 6.76], [0.0, 3.27, 7.16], [-5.3, 11.25, 7.08], [1.77, 4.78, 7.41], [3.53, 3.13, 9.52], [1.77, 4.62, 9.85], [-0.0, 1.98, 9.92], [0.0, 0.82, 10.33], [1.77, 4.31, 12.21], [0.0, 0.54, 12.69], [1.77, 3.17, 12.69], [1.77, 2.04, 13.17], [-3.53, 10.76, 15.04], [1.77, 1.72, 15.51], [0.0, 4.36, 15.51], [0.0, 3.22, 15.99], [1.77, 1.4, 17.86], [0.0, 2.91, 18.33], [-5.3, 10.81, 18.33], [1.77, 4.41, 18.81], [-3.48, 13.18, 20.72], [1.73, 4.09, 21.25], [0.01, 1.49, 21.0], [-0.02, 0.33, 21.33], [1.73, 3.55, 23.58], [-0.81, -0.25, 25.4], [2.08, 2.62, 24.26], [2.35, 1.76, 25.13], [1.77, 7.15, 6.76], [0.0, 8.54, 7.16], [1.77, 5.98, 7.08], [1.77, 10.06, 7.41], [3.53, 8.4, 9.52], [1.77, 9.89, 9.85], [-0.0, 7.25, 9.92], [0.0, 6.09, 10.33], [1.77, 9.58, 12.21], [0.0, 5.81, 12.69], [1.77, 8.45, 12.69], [1.77, 7.31, 13.17], [3.53, 5.49, 15.04], [1.77, 6.99, 15.51], [0.0, 9.63, 15.51], [0.0, 8.5, 15.99], [1.77, 6.68, 17.86], [0.0, 8.18, 18.33], [1.77, 5.54, 18.33], [1.77, 9.68, 18.81], [3.48, 7.79, 20.67], [1.82, 9.32, 21.1], [0.05, 6.7, 21.21], [-0.01, 5.64, 21.84], [0.9, 9.51, 25.06], [-0.14, 6.3, 24.11], [1.38, 8.53, 24.46], [1.82, 7.55, 23.89], [1.77, 12.42, 6.76], [0.0, 13.82, 7.16], [1.77, 11.25, 7.08], [-5.3, 10.06, 7.41], [-3.53, 8.4, 9.52], [-5.3, 9.89, 9.85], [-0.0, 12.52, 9.92], [0.0, 11.37, 10.33], [-5.3, 9.58, 12.21], [0.0, 11.08, 12.69], [-5.3, 8.45, 12.69], [1.77, 12.59, 13.17], [-3.53, 5.49, 15.04], [1.77, 12.27, 15.51], [0.0, 14.9, 15.51], [0.0, 13.77, 15.99], [1.77, 11.95, 17.86], [0.0, 13.45, 18.33], [1.77, 10.81, 18.33], [-5.3, 9.68, 18.81], [-3.61, 7.8, 20.62], [-5.36, 9.4, 21.1], [0.01, 11.88, 21.1], [0.05, 10.72, 21.57], [-5.22, 9.15, 23.34], [0.02, 11.08, 23.79], [-5.09, 8.01, 23.73], [2.05, 12.11, 24.11], [5.3, 7.15, 6.76], [3.54, 8.54, 7.16], [5.3, 5.98, 7.08], [-1.76, 4.78, 7.41], [-0.0, 3.13, 9.52], [-1.77, 4.62, 9.85], [3.53, 7.25, 9.92], [3.53, 6.09, 10.33], [-1.77, 4.31, 12.21], [3.53, 5.81, 12.69], [-1.77, 3.17, 12.69], [5.3, 7.31, 13.17], [0.0, 0.22, 15.04], [5.3, 6.99, 15.51], [3.53, 9.63, 15.51], [3.53, 8.5, 15.99], [5.3, 6.68, 17.86], [3.53, 8.18, 18.33], [5.3, 5.54, 18.33], [-1.77, 4.41, 18.81], [0.04, 2.68, 20.65], [-1.73, 4.05, 21.14], [3.42, 6.72, 21.27], [3.38, 5.65, 21.87], [-2.12, 3.54, 23.3], [3.15, 5.49, 24.24], [-1.62, 2.74, 24.06], [5.91, 7.29, 24.97], [0.06, 11.76, 46.98], [1.93, 9.45, 46.3], [-3.71, 8.42, 46.31], [-0.69, 9.51, 44.82], [0.73, 13.72, 44.75], [2.47, 11.06, 43.92], [-3.41, 9.3, 42.7], [-0.45, 10.25, 41.96], [0.52, 13.11, 41.79], [2.11, 10.01, 40.39], [-3.98, 7.6, 40.23], [-1.02, 8.6, 39.47], [0.17, 12.11, 38.25], [1.9, 9.35, 37.5], [-3.78, 8.25, 37.33], [-0.66, 9.6, 35.93], [0.73, 13.77, 35.77], [2.46, 11.01, 35.01], [-3.43, 9.25, 33.79], [-0.45, 10.25, 33.04], [0.52, 13.11, 32.87], [2.11, 10.01, 31.47], [-3.98, 7.6, 31.31], [-0.98, 8.59, 30.57], [0.03, 12.01, 29.33], [1.89, 9.22, 28.62], [-3.84, 8.18, 28.42], [-0.8, 9.23, 26.77], [0.51, 13.72, 26.99], [2.17, 11.13, 26.24], [2.42, 2.98, 46.98], [-2.78, 11.2, 46.3], [5.71, 4.91, 46.31], [-5.4, 11.27, 44.82], [3.08, 4.94, 44.75], [-2.24, 12.82, 43.92], [6.01, 5.78, 42.7], [-5.16, 12.01, 41.96], [2.87, 4.32, 41.79], [-2.6, 11.76, 40.39], [-1.63, 14.63, 40.23], [-5.73, 10.35, 39.47], [2.52, 3.32, 38.25], [-2.81, 11.11, 37.5], [5.64, 4.74, 37.33], [-5.37, 11.36, 35.93], [3.08, 4.98, 35.77], [-2.25, 12.77, 35.01], [5.99, 5.74, 33.79], [-5.16, 12.01, 33.04], [2.87, 4.32, 32.87], [-2.6, 11.76, 31.47], [-1.63, 14.63, 31.31], [-5.71, 10.32, 30.58], [2.55, 3.27, 29.35], [-2.75, 10.89, 28.67], [5.68, 4.85, 28.53], [-5.25, 11.08, 27.07], [3.26, 4.93, 26.84], [-2.37, 12.76, 26.28], [-2.29, 4.73, 46.98], [-0.43, 2.42, 46.3], [1.0, 6.67, 46.31], [4.02, 7.76, 44.82], [-1.63, 6.69, 44.75], [0.12, 4.03, 43.92], [1.3, 7.54, 42.7], [4.26, 8.49, 41.96], [-1.84, 6.08, 41.79], [-0.25, 2.98, 40.39], [0.73, 5.84, 40.23], [3.7, 6.84, 39.47], [-2.19, 5.08, 38.25], [-0.45, 2.32, 37.5], [0.93, 6.49, 37.33], [4.05, 7.84, 35.93], [-1.63, 6.74, 35.77], [0.11, 3.98, 35.01], [1.28, 7.49, 33.79], [4.26, 8.49, 33.04], [-1.84, 6.08, 32.87], [-0.25, 2.98, 31.47], [0.73, 5.84, 31.31], [3.58, 6.9, 30.51], [-2.17, 4.86, 29.21], [-0.27, 2.32, 28.61], [0.94, 6.33, 28.18], [4.25, 7.79, 26.69], [-1.68, 5.87, 26.31], [0.43, 3.56, 25.96]], "largest_force_eV_per_A": 0.072}, "notes_on_the_results": {"warnings": ["The joined cell has rearranged, moving an atom of N in CdCN₂ by 1.8 Å, and another search could end elsewhere.", "The crystals have begun to react or mix, and the values include that. These atoms have lost at least half of their shortest bonds to their own crystal, and are bonded to the other: 1 Cd of CdCN₂ (from N to Si)."]}, "run_times": ["structure search with the learned potential PET-MAD and D3 (258 atoms): 843 s on 16 vCPUs (Intel Xeon).", "r²SCAN+rVV10 potentials and edges of a bulk crystal in our DFT code, 2 runs (4 to 12 atoms): 4 to 7 s each on 16 vCPUs (AMD EPYC).", "HSE06 band edges of a bulk crystal in our DFT code, 2 runs (4 to 12 atoms): 6 to 19 s each on 16 vCPUs (AMD EPYC, Intel Xeon).", "r²SCAN+rVV10 relaxation of a slab in our DFT code, 3 runs (90 to 258 atoms): 95 to 2,300 s each on 16 vCPUs (AMD EPYC).", "r²SCAN+rVV10 single point of a slab in our DFT code (258 atoms): 351 s on 60 vCPUs (Intel Xeon).", "r²SCAN+rVV10 single point of a slab in our DFT code, 2 runs (90 to 168 atoms): 90 to 143 s each on 16 vCPUs (AMD EPYC)."]}